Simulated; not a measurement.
{"formula": "SrY2Si2S8", "space_group": "Cc", "property": "elastic stiffness", "method": {"name": "r²SCAN, from the stresses under strains of about 1% with the atoms relaxed, at 0 K", "program": "dft", "known_error": "In our tests of r²SCAN on semiconductors and insulators without moments, the bulk modulus was typically 6% from the measured one (167 crystals), and the shear modulus 4%, mostly too high (57)."}, "notes": ["The constants are the independent ones, in Voigt's notation, with x along a and y in the plane of a and b.", "The first three moduli are a polycrystal's, as Hill's means of Reuss's and Voigt's bounds, and they give the sound speeds and the Debye temperature. The hydrostatic bulk modulus is a single crystal's, in the limit of zero pressure. The minimum conductivity is Cahill's estimate of what vibrations alone would carry in the same solid fully disordered, at high temperature, and isn't the crystal's.", "An elastically stable crystal can still have unstable vibrations.", "The remaining notes are on the crystal's structure and ground state.", "The gap in r²SCAN is typically 20 to 30% too narrow, by our tests."], "structure": {"cell": {"a": 15.244, "b": 9.079, "c": 10.101, "beta": 120.72}, "sites": [["Sr", "4a", 0, 0.0708, 0], ["Y", "4a", 0.1712, 0.4282, 0.4868], ["Y", "4a", 0.3264, 0.0986, 0.9985], ["Si", "4a", 0.0877, 0.2689, 0.7254], ["Si", "4a", 0.2572, 0.2358, 0.2692], ["S", "4a", 0.0019, 0.2708, 0.4801], ["S", "4a", 0.0067, 0.4047, 0.7957], ["S", "4a", 0.1062, 0.0594, 0.8255], ["S", "4a", 0.1115, 0.3221, 0.1937], ["S", "4a", 0.2369, 0.3472, 0.7951], ["S", "4a", 0.2665, 0.0166, 0.2068], ["S", "4a", 0.3235, 0.3634, 0.1637], ["S", "4a", 0.3341, 0.2437, 0.5143]], "relaxed_in": "r²SCAN", "starting_structure": "a guess, made by putting other elements into another crystal's structure, and relaxing or resizing it with learned potentials"}, "values": {"bulk_modulus_GPa": 45.1, "shear_modulus_GPa": 14.5, "young_modulus_GPa": 39.4, "poisson_ratio": 0.35, "elastically_stable": true, "elastic_constants_GPa": {"C11": 69.3, "C12": 25.2, "C13": 34.4, "C22": 64.6, "C23": 34.1, "C33": 94.9, "C44": 8.6, "C55": 12.8, "C66": 14.9, "C15": 2.7, "C25": 2.0, "C35": -1.7, "C46": 4.6}, "density_g_per_cm3": 3.2, "hydrostatic_bulk_modulus_GPa": 43.9, "bulk_modulus_bounds_GPa": [43.9, 46.2], "shear_modulus_bounds_GPa": [12.8, 16.3], "universal_anisotropy_index": 1.4, "bulk_over_shear_modulus": 3.1, "young_moduli_along_x_y_z_GPa": [53.1, 49.2, 68.5], "linear_compressibilities_along_x_y_z_per_TPa": [9.1, 10.2, 3.53], "longitudinal_sound_speed_km_per_s": 4.49, "transverse_sound_speed_km_per_s": 2.13, "mean_sound_speed_km_per_s": 2.4, "debye_temperature_K": 251, "minimum_lattice_thermal_conductivity_W_per_m_K": 0.6}, "ground_state": {"method": "r²SCAN", "program": "dft", "energy_above_hull_meV_per_atom": 0, "magnetic_order": "none"}, "run_times": {"this_property": ["r²SCAN relaxation in a fixed cell for the elastic constants, 9 runs (26 atoms, 36 k-points): from 20 s (3 steps) to 57 s (6 steps) on 16 vCPUs, summing to 6.2 min."]}}